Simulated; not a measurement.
{"formula": "CaPtP2O7", "space_group": "Imma", "property": "Bader charges", "method": {"name": "r²SCAN, with Bader's analysis of the density", "program": "our DFT code", "known_error": "In our tests on over 100 crystals, our DFT code's and VASP's mean charges of an element differed by 0.01 e in the median, and by about 0.3 e at most, in perchlorates, where our DFT code's match a calculation with all the electrons."}, "notes": ["Sites are numbered by element in the order of the structure's list, and are given only where an element's atoms differ by 0.05 e or more.", "A Bader charge is not an oxidation state: in a salt it's usually smaller, and in an alloy it also counts how the atoms share the space.", "Our own script averages the atoms' charges, and gives any maximum of the density on a bond between two like atoms of a non-metal or metalloid to those atoms.", "The values leave out spin–orbit coupling."], "caution": "The crystal's structure or ground state is in some doubt; see the notes after the results.", "values": {"mean_charges_e": {"Ca": 1.71, "Pt": 0.93, "P": 3.87, "O": -1.48}, "charges_of_unlike_sites_e": {"O1": -1.6, "O2": -1.55, "O3": -1.42}, "mean_basin_volumes_Å3": {"Ca": 12.5, "Pt": 17.5, "P": 2.8, "O": 14.8}}, "structure": {"cell": {"a": 5.938, "b": 12.95, "c": 7.252}, "sites": [["Ca", "4a", 0, 0, 0], ["Pt", "4c", 0.25, 0.25, 0.25], ["P", "8h", 0, 0.1392, 0.561], ["O", "4e", 0, 0.25, 0.6608], ["O", "8h", 0, 0.0574, 0.7037], ["O", "16j", 0.2178, 0.1361, 0.4434]], "relaxed_in": "r²SCAN", "starting_structure": "a guess, made by putting other elements into another crystal's structure, and relaxing or resizing it with learned potentials"}, "ground_state": {"method": "r²SCAN", "program": "our DFT code", "energy_above_hull_meV_per_atom": 9, "magnetic_order": "none"}, "notes_on_the_results": {"notes": ["The remaining notes are on the crystal's structure and ground state.", "The crystal's relaxation began in space group Pnma with 44 atoms in the primitive cell, and ended within 0.03 Å of the higher symmetry of space group Imma.", "In our tests on compounds of Rh, Ir, Pd, Pt or Au with oxygen or a halogen, so narrow a gap in r²SCAN was typically 45 to 65% narrower than HSE06's, which may itself be too wide."]}, "run_times": {"this_property": ["Our DFT code, r²SCAN single point with Bader charges (22 atoms, 135 k-points): 32 s on 4 vCPUs (AMD EPYC)."]}}